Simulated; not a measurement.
{"material": "P-4m2 AlInP₂(100) [zincblende (110)] on F-43m TiPtGe(110)", "family": "junctions of semiconductors and insulators", "design": {"substrate": "TiPtGe", "film": "AlInP2", "fit": 1}, "method": "One abrupt interface between two stoichiometric slabs in vacuum, at 0 K, with the film strained to the substrate. Indices are on the axes of each space group's standard setting. Each crystal was relaxed beforehand in r²SCAN+rVV10 in VASP. The learned potential PET-MAD ranked its faces and endings, and with D3 chose the arrangement, and but for magnetic metals and some other magnets set the film's thinning and inner displacements and each slab's far face, which DFT holds as they are. r²SCAN+rVV10 in our DFT code (PAW, 480 eV, dipole correction) relaxed up to 6 Å on each side of the interface, and the same atoms of each slab alone, for up to three pairs of endings. The values are those of the pair with the highest work of separation less the cost of its two cuts, which is the potential's less what the bare slabs gain in DFT. Band edges are those of the unstrained bulk crystals in HSE06, plus any spin–orbit shift from r²SCAN in VASP, lined up by the atoms' potentials in each slab's middle, and followed to the interface along any field there.", "check_against_measurements": {"summary": "The valence offsets were compared with published measurements on 103 pairs, whatever face was measured, and the conduction offsets on 40, many of them derived from measured gaps. They were 0.91 and 0.93 eV off (root mean square). Half of the valence offsets were within 0.38 eV, but 19 missed by over 1 eV, and the worst by 3.9 eV. Sorted afterwards, those with a face that is said to be made neutral by a partly filled plane, or with a warning of a field, did no better than predicting no change, and those with a gap of over 6 eV were about 1.2 eV off. The work and the dipole are unchecked. About a fifth of the library was added after this comparison: most of its magnets, ordered alloys and semimetals, every crystal of over 24 atoms, and those with Pr, Nd or a noble gas.", "properties": {"valence offset": {"bar": "missed, with a mean error in a change of 0.92 eV, against a bar of 0.35 and 1.76 for predicting no change", "least_change_taken_as_resolved": "0.95 eV"}, "conduction offset": {"bar": "missed, with a mean error in a change of 0.70 eV, against a bar of 0.35 and 1.42 for predicting no change", "least_change_taken_as_resolved": "0.95 eV"}}}, "known_limit": "Our DFT code often warns that a k-mesh, which is shifted off Γ, lacks the crystal's symmetry. For 107 bulk crystals with that warning, the HSE06 gaps were within 0.1 eV of VASP's. Its effect on the slabs is untested.", "warnings": ["Under this face, AlInP₂'s ordered cell has planes with unlike shares of In and Al, where a random alloy's are alike. So its bare levels and the values belong to this ordering and ending, and needn't be the alloy's.", "AlInP₂ is a small ordered cell, which stands for a crystal whose mixed atoms are usually disordered. Its gap and band edges may differ from a random one's by a few tenths of an eV.", "Nothing tests how far the two crystals would react in time, or whether this interface could be grown. Other faces, endings or oxygen contents can give very different values."], "caution": "Some of these results are doubtful; see the notes after them.", "substrate": {"formula": "TiPtGe", "space_group": "F-43m", "lattice_lengths_A": [5.937, 5.937, 5.937], "face": "(110)", "cells_in_the_ending": 1, "outer_planes_before_relaxing": "TiPtGe, TiPtGe at 2.1 Å", "on_the_relaxed_bare_face": "each element's outermost atom lies at a depth of 0.0 Å for Ge, 0.1 Å for Ti and 0.2 Å for Pt", "hse06_gap_eV": 1.5, "r2scan_rvv10_gap_without_spin_orbit_coupling_eV": 1.1, "spin_orbit_coupling_included": true, "bare_ionisation_energy_eV": 4.76, "bare_electron_affinity_eV": 3.26}, "film": {"formula": "AlInP2", "space_group": "P-4m2", "lattice_lengths_A": [4.0, 4.0, 5.688], "face": "(100)", "cells_in_the_ending": 1, "outer_planes_before_relaxing": "AlP, InP at 2.0 Å", "on_the_relaxed_bare_face": "each element's outermost atom lies at a depth of 0.0 Å for P, 0.6 Å for Al and 2.0 Å for In", "note": "The lattice lengths are the unstrained crystal's, and the bare levels the strained film's.", "hse06_gap_eV": 2.19, "r2scan_rvv10_gap_without_spin_orbit_coupling_eV": 1.84, "spin_orbit_coupling_included": true, "bare_ionisation_energy_eV": 6.1, "bare_electron_affinity_eV": 3.92}, "fit": "1 cell of AlInP₂(100) on 1 of TiPtGe(110), with [010] along [1-10], in 24.9 Å² and 53 atoms; the film is strained by +5.0% and +4.4% in the plane and −2.5% along its normal", "values": {"valence_offset_eV": -1.32, "conduction_offset_eV": -0.64, "work_of_separation_J_per_m2": 2.73, "shortest_distance_across_A": 2.46, "interface_dipole_eV": 0.02, "alignment": "staggered (type II), with the lower conduction edge in AlInP₂ and the higher valence edge in TiPtGe"}, "standard_errors": {}, "definitions": {"valence_offset_eV": "The film's valence edge less the substrate's.", "conduction_offset_eV": "The film's conduction edge less the substrate's.", "work_of_separation_J_per_m2": "The energy to part the interface into two relaxed slabs, with the film still strained.", "shortest_distance_across_A": "The shortest distance between an atom of the substrate and one of the film.", "interface_dipole_eV": "How far joining raises the film's levels against the substrate's, from where a common vacuum level puts them."}, "search": ["the learned potential PET-MAD, with D3's dispersion, relaxed 32 placings of 2 pairs of endings, and has a work of separation of 2.67 J/m² for this one", "TiPtGe ends, before relaxing and in one cell of its face, in TiPtGe, TiPtGe at 2.1 Å", "AlInP₂ ends, before relaxing and in one cell of its face, in AlP, InP at 2.0 Å", "AlInP₂'s indices are on its ordered cell's axes, and its (100) is the (110) face of its parent zincblende"], "other_endings": ["in the same DFT with AlInP₂ ending in InP, AlP at 2.0 Å, which ranks 0.30 J/m² behind: valence offset −1.25 eV, conduction offset −0.57 eV, dipole −0.05 eV and work of separation 2.44 J/m², with a bare ionisation energy of 5.97 eV for AlInP₂ and P–Pt nearest across (its joined cell's furthest atom, of P, moved 0.21 Å; less sure, for states deep in a bare slab's gap)"], "bonding": "shortest distance across 2.46 Å (P–Ti, the film's atom first); contacts within 1.17 times their covalent radii and 0.7 Å of both atoms' shortest: P–Ti 4.0 per nm² at 2.46 Å, Al–Pt 4.0 per nm² at 2.49 Å, P–Ge 4.0 per nm² at 2.53 Å, Al–Ti 8.0 per nm² at 2.92 Å", "structure": {"cell_A": [[4.198, 0.0, 0.0], [0.0, 5.937, 0.0], [0.0, 0.0, 53.76]], "symbols": "Ti Pt Ge Ti Pt Ge Ti Pt Ge Ti Pt Ge Ti Pt Ge Ti Pt Ge Ti Pt Ge Ti Pt Ge Ti Pt Ge Ti Pt Ge Ti Pt Ge In P Al P In P Al P In P Al P In P Al P In P Al P", "substrate_atoms": 33, "positions_from_the_learned_potential_A": [[0.0, 5.91, 6.67], [2.1, 4.44, 6.74], [0.0, 2.99, 6.58], [2.1, 2.96, 8.7], [4.2, 1.47, 8.73], [2.1, 0.02, 8.74], [0.0, 0.0, 10.82], [2.1, 4.46, 10.8], [0.0, 2.97, 10.82], [2.1, 2.97, 12.9], [0.0, 1.48, 12.9], [2.1, 0.0, 12.9], [0.0, 0.0, 15.0], [2.1, 4.45, 15.0], [0.0, 2.97, 15.0], [2.1, 2.97, 17.1], [0.0, 1.48, 17.1], [2.1, 0.0, 17.1], [0.0, 0.0, 19.2], [2.1, 4.45, 19.2], [0.0, 2.97, 19.2], [2.1, 2.97, 21.3], [0.0, 1.48, 21.3], [2.1, 0.0, 21.3], [0.0, 0.01, 23.39], [2.1, 4.45, 23.38], [4.2, 2.98, 23.38], [2.1, 2.97, 25.5], [4.19, 1.5, 25.48], [2.1, 0.02, 25.43], [4.2, 5.92, 27.53], [2.09, 4.51, 27.52], [4.2, 3.03, 27.54], [4.18, 3.53, 46.63], [2.08, 4.81, 47.18], [2.08, 0.16, 45.19], [4.18, 1.45, 45.19], [4.18, 3.11, 43.16], [2.08, 4.69, 43.2], [2.07, 0.13, 41.24], [4.17, 1.43, 41.25], [4.17, 3.1, 39.3], [2.07, 4.66, 39.3], [2.07, 0.13, 37.35], [4.17, 1.43, 37.35], [4.17, 3.1, 35.4], [2.07, 4.66, 35.4], [2.08, 0.13, 33.48], [4.18, 1.43, 33.41], [4.18, 3.14, 31.51], [2.09, 4.66, 31.55], [2.09, 0.01, 29.56], [4.19, 1.46, 29.5]], "relaxed_positions_A": [[0.0, 5.91, 6.67], [2.1, 4.44, 6.74], [0.0, 2.99, 6.58], [2.1, 2.96, 8.7], [4.2, 1.47, 8.73], [2.1, 0.02, 8.74], [0.0, 0.0, 10.82], [2.1, 4.46, 10.8], [0.0, 2.97, 10.82], [2.1, 2.97, 12.9], [0.0, 1.48, 12.9], [2.1, 0.0, 12.9], [0.0, 0.0, 15.0], [2.1, 4.45, 15.0], [0.0, 2.97, 15.0], [2.1, 2.97, 17.1], [0.0, 1.48, 17.1], [2.1, 0.0, 17.1], [0.0, 0.0, 19.2], [2.1, 4.45, 19.2], [0.0, 2.97, 19.2], [2.1, 2.97, 21.3], [0.0, 1.48, 21.3], [2.1, 0.0, 21.3], [-0.0, 0.0, 23.39], [2.1, 4.45, 23.39], [4.2, 2.98, 23.39], [2.1, 2.96, 25.5], [4.2, 1.49, 25.49], [2.1, 0.02, 25.45], [4.19, 5.94, 27.55], [2.09, 4.53, 27.53], [4.19, 3.06, 27.56], [4.19, 3.54, 46.68], [2.1, 4.81, 47.23], [2.1, 0.16, 45.24], [4.19, 1.45, 45.23], [4.19, 3.12, 43.21], [2.09, 4.69, 43.24], [2.09, 0.13, 41.29], [4.19, 1.43, 41.29], [4.18, 3.11, 39.34], [2.09, 4.67, 39.34], [2.09, 0.13, 37.39], [4.19, 1.43, 37.39], [4.18, 3.11, 35.44], [2.09, 4.67, 35.44], [2.09, 0.14, 33.5], [4.19, 1.45, 33.46], [4.19, 3.15, 31.52], [2.09, 4.66, 31.58], [2.09, 0.01, 29.57], [4.19, 1.46, 29.53]], "largest_force_eV_per_A": 0.022}, "notes_on_the_results": {"warnings": ["Alone, the slab of TiPtGe has states deep in its gap, as a face that isn't fully reconstructed does. Its bare levels, the dipole and the work may therefore be far from a real surface's, and so may the line-up where the crystals hardly bond."]}, "run_times": ["structure search with the learned potential PET-MAD and D3 (53 atoms): 101 s on 16 vCPUs (AMD EPYC).", "r²SCAN+rVV10 potentials and edges of a bulk crystal in our DFT code, 2 runs (3 to 4 atoms): 5 s each on 16 vCPUs (AMD EPYC).", "HSE06 band edges of a bulk crystal in our DFT code, 2 runs (3 to 4 atoms): 7 to 8 s each on 16 vCPUs (AMD EPYC).", "r²SCAN+rVV10 relaxation of a slab in our DFT code, 5 runs (20 to 53 atoms): 20 to 115 s each on 16 vCPUs (Intel Xeon).", "r²SCAN+rVV10 single point of a slab in our DFT code, 5 runs (20 to 53 atoms): 15 to 49 s each on 16 vCPUs (Intel Xeon)."]}